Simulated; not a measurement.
{"material": "Fm-3m LaMg₃(111) on P6₃/mmc BN(0001)", "family": "metals on semiconductors and insulators", "design": {"substrate": "BN", "film": "LaMg3", "fit": 1}, "method": "One abrupt interface between two stoichiometric slabs in vacuum, at 0 K, with the film strained to the substrate. Indices are on the axes of each space group's standard setting. Each crystal was relaxed beforehand in r²SCAN+rVV10 in VASP. The learned potential PET-MAD ranked its faces and endings, and with D3 chose the arrangement, and but for magnetic metals and some other magnets set the film's thinning and inner displacements and each slab's far face, which DFT holds as they are. r²SCAN+rVV10 in our DFT code (PAW, 480 eV, dipole correction) relaxed up to 6 Å on each side of the interface, and the same atoms of each slab alone, for up to three pairs of endings. The values are those of the pair with the highest work of separation less the cost of its two cuts, which is the potential's less what the bare slabs gain in DFT. Band edges are those of the unstrained bulk crystals in HSE06, plus any spin–orbit shift from r²SCAN in VASP, lined up by the atoms' potentials in each slab's middle, and followed to the interface along any field there.", "check_against_measurements": {"summary": "The barriers were compared with published measurements on 249 pairs, whatever face was measured and with a pair's two barriers related by its measured gap, and were 0.45 eV off for electrons and 0.53 for holes (root mean square), with the largest misses on wide gaps. Their differences between two substrates under one metal beat predicting none, though for electrons only narrowly without the gaps of over 5 eV, but those between two metals on one substrate didn't: they were 0.44 eV off against 0.38, though 70% of those measured at 0.2 eV or more had the right sign. The works were compared with those of 62 pairs, mostly from liquid drops on ceramics or glass and then raised by 28% (the median by which the solid metals' calculated surface energies exceed their liquids' measured surface tensions), and were 0.76 J/m² too high on average, most of all on nitrides, SiC and diamond, and their differences were worse than predicting none (1.04 against 0.54 J/m²). The dipole is unchecked. Where two metals' barriers were calculated to differ by 0.65 eV or more, the measured difference was typically a third of that, so a ranking of metals is the calculation's, and may not hold in real contacts. The 25 electron barriers that were calculated at 0.6 eV or less, with 1.5 eV or more for holes, were 0.5 eV too low on average. About a fifth of the library was added after this comparison: most of its magnets, ordered alloys and semimetals, every crystal of over 24 atoms, and those with Pr, Nd or a noble gas. Eleven electron barriers with those metals, seven of them Cr's, were then 0.77 eV off, or 0.43 without Cr on BN, which was 2.2 eV too low. Three more were stopped unfinished.", "properties": {"electron barrier": {"bar": "missed, with an error in a change of substrate of 0.63 eV, against a bar of 0.40 and 1.31 for predicting no change", "least_change_taken_as_resolved": "0.65 eV"}, "hole barrier": {"bar": "missed, with an error in a change of substrate of 0.80 eV, against a bar of 0.40 and 1.71 for predicting no change", "least_change_taken_as_resolved": "0.8 eV"}}, "failed": {"a barrier's change between two metals on one substrate": "an error of 0.44 eV, against a bar of 0.40 and 0.38 for predicting no change", "work of separation": "an error in a change of 1.04 J/m², against a bar of 0.45 and 0.54 for predicting no change"}}, "known_limit": "Against measurements of liquid metals on crystals with a gap, this method's works of separation did worse than predicting no change. They are those of ideal, clean faces, and can be many times the measured ones, above all on diamond, SiC and nitrides.", "warnings": ["Nothing tests how far the two crystals would react in time, or whether this interface could be grown. Other faces, endings or oxygen contents can give very different values."], "substrate": {"formula": "BN", "space_group": "P6_3/mmc", "lattice_lengths_A": [2.502, 2.502, 6.471], "face": "(0001)", "cells_in_the_ending": 1, "outer_planes_before_relaxing": "BN, BN at 3.2 Å", "on_the_relaxed_bare_face": "each element's outermost atom lies at a depth of 0.0 Å for B and 0.0 Å for N", "hse06_gap_eV": 5.52, "r2scan_rvv10_gap_without_spin_orbit_coupling_eV": 4.72, "spin_orbit_coupling_included": false, "bare_ionisation_energy_eV": 6.58, "bare_electron_affinity_eV": 1.07}, "film": {"formula": "LaMg3", "space_group": "Fm-3m", "lattice_lengths_A": [7.47, 7.47, 7.47], "face": "(111)", "cells_in_the_ending": 1, "outer_planes_before_relaxing": "La, Mg at 1.1 Å, Mg at 2.2 Å", "on_the_relaxed_bare_face": "each element's outermost atom lies at a depth of 0.0 Å for La and 1.2 Å for Mg", "note": "The lattice lengths are the unstrained crystal's, and the bare levels the strained film's.", "bare_work_function_eV": 2.37}, "fit": "3 cells of LaMg₃(111) on 13 of BN(0001), with [11-2] along [7-5-20], in 70.5 Å² and 192 atoms; the film is strained by −1.4% and −1.4% in the plane and +1.0% along its normal", "values": {"electron_barrier_eV": 0.81, "hole_barrier_eV": 4.7, "work_of_separation_J_per_m2": 0.43, "shortest_distance_across_A": 2.95, "interface_dipole_eV": 0.49}, "standard_errors": {}, "definitions": {"electron_barrier_eV": "The substrate's conduction edge less the Fermi level.", "hole_barrier_eV": "The Fermi level less the substrate's valence edge.", "work_of_separation_J_per_m2": "The energy to part the interface into two relaxed slabs, with the film still strained.", "shortest_distance_across_A": "The shortest distance between an atom of the substrate and one of the film.", "interface_dipole_eV": "How far joining raises the film's levels against the substrate's, from where a common vacuum level puts them."}, "search": ["the learned potential PET-MAD, with D3's dispersion, relaxed 48 placings of 3 pairs of endings, and has a work of separation of 0.34 J/m² for this one", "BN ends, before relaxing and in one cell of its face, in BN, BN at 3.2 Å", "LaMg₃ ends, before relaxing and in one cell of its face, in La, Mg at 1.1 Å, Mg at 2.2 Å"], "other_endings": ["in the same DFT with LaMg₃ ending in Mg, Mg at 1.1 Å, Mg at 2.2 Å, which ranks 0.16 J/m² behind: electron barrier 0.89 eV, hole barrier 4.62 eV, dipole +0.89 eV and work of separation 0.27 J/m², with a bare work function of 2.85 eV for LaMg₃ and Mg–N nearest across (its joined cell's furthest atom, of Mg, moved 0.57 Å)", "in the same DFT with LaMg₃ ending in Mg, La at 1.1 Å, Mg at 2.2 Å, which ranks 0.43 J/m² behind: electron barrier 2.05 eV, hole barrier 3.47 eV, dipole +0.29 eV and work of separation 0.07 J/m², with a bare work function of 3.41 eV for LaMg₃ and Mg–N nearest across (its joined cell's furthest atom, of Mg, moved 0.10 Å; less sure, for a rearranged bare slab)"], "bonding": "shortest distance across 2.95 Å (La–B, the film's atom first); contacts within 1.17 times their covalent radii and 0.7 Å of both atoms' shortest: La–B 12.8 per nm² at 2.95–3.30 Å, La–N 8.5 per nm² at 2.98–3.00 Å", "structure": {"cell_A": [[-2.502, 8.668, 0.0], [-6.256, -6.501, 0.0], [0.0, 0.0, 44.8]], "symbols": "B N B N B N B N B N B N B N B N B N B N B N B N B N B N B N B N B N B N B N B N B N B N B N B N B N B N B N B N B N B N B N B N B N B N B N B N B N B N B N B N B N B N B N B N B N B N B N B N B N B N B N B N B N B N B N B N B N B N B N B N B N B N B N B N B N B N B N B N B N B N B N B N B N B N B N B N B N B N Mg Mg Mg La Mg Mg Mg La Mg Mg Mg La Mg Mg Mg La Mg Mg Mg La Mg Mg Mg La Mg Mg Mg La Mg Mg Mg La Mg Mg Mg La", "substrate_atoms": 156, "positions_from_the_learned_potential_A": [[-4.99, -2.89, 6.85], [-3.74, -3.61, 6.84], [-3.76, -3.62, 10.17], [-5.01, -2.9, 10.17], [-5.0, -2.89, 13.54], [-3.75, -3.61, 13.54], [-3.75, -3.61, 16.77], [-5.0, -2.89, 16.77], [-4.99, -2.88, 20.12], [-3.74, -3.6, 20.13], [-3.75, -3.6, 23.31], [-5.0, -2.88, 23.22], [-6.24, -0.72, 6.85], [-4.99, -1.44, 6.84], [-5.01, -1.45, 10.17], [-6.27, -0.73, 10.17], [-6.26, -0.72, 13.54], [-5.0, -1.44, 13.54], [-5.0, -1.44, 16.77], [-6.26, -0.72, 16.77], [-6.24, -0.71, 20.12], [-4.99, -1.43, 20.13], [-4.99, -1.44, 23.31], [-6.25, -0.71, 23.35], [-7.49, 1.44, 6.85], [-6.24, 0.72, 6.84], [-6.27, 0.71, 10.17], [-7.52, 1.44, 10.17], [-7.51, 1.44, 13.54], [-6.26, 0.72, 13.54], [-6.26, 0.72, 16.77], [-7.51, 1.44, 16.77], [-7.5, 1.46, 20.12], [-6.24, 0.73, 20.14], [-6.26, 0.74, 23.29], [-7.5, 1.46, 23.22], [-3.74, -0.72, 6.85], [-2.49, -1.44, 6.84], [-2.51, -1.45, 10.17], [-3.76, -0.73, 10.17], [-3.75, -0.72, 13.54], [-2.5, -1.44, 13.54], [-2.5, -1.44, 16.77], [-3.75, -0.72, 16.77], [-3.74, -0.71, 20.12], [-2.49, -1.43, 20.12], [-2.49, -1.43, 23.33], [-3.75, -0.71, 23.37], [-4.99, 1.44, 6.85], [-3.74, 0.72, 6.84], [-3.76, 0.71, 10.17], [-5.01, 1.44, 10.17], [-5.0, 1.44, 13.54], [-3.75, 0.72, 13.54], [-3.75, 0.72, 16.77], [-5.0, 1.44, 16.77], [-4.99, 1.46, 20.13], [-3.74, 0.73, 20.14], [-3.74, 0.73, 23.45], [-5.0, 1.45, 23.45], [-6.24, 3.61, 6.85], [-4.99, 2.89, 6.84], [-5.01, 2.88, 10.17], [-6.27, 3.6, 10.17], [-6.26, 3.61, 13.54], [-5.0, 2.89, 13.54], [-5.0, 2.89, 16.77], [-6.26, 3.61, 16.77], [-6.24, 3.62, 20.12], [-4.99, 2.9, 20.14], [-5.0, 2.9, 23.45], [-6.25, 3.62, 23.37], [-2.49, 1.44, 6.85], [-1.23, 0.72, 6.84], [-1.26, 0.71, 10.17], [-2.51, 1.44, 10.17], [-2.5, 1.44, 13.54], [-1.25, 0.72, 13.54], [-1.25, 0.72, 16.77], [-2.5, 1.44, 16.77], [-2.49, 1.46, 20.13], [-1.24, 0.74, 20.13], [-1.24, 0.72, 23.29], [-2.48, 1.45, 23.45], [-3.74, 3.61, 6.85], [-2.49, 2.89, 6.84], [-2.51, 2.88, 10.17], [-3.76, 3.6, 10.17], [-3.75, 3.61, 13.54], [-2.5, 2.89, 13.54], [-2.5, 2.89, 16.77], [-3.75, 3.61, 16.77], [-3.74, 3.62, 20.13], [-2.49, 2.9, 20.14], [-2.49, 2.91, 23.45], [-3.75, 3.63, 23.46], [-4.99, 5.78, 6.85], [-3.74, 5.06, 6.84], [-3.76, 5.05, 10.17], [-5.01, 5.77, 10.17], [-5.0, 5.78, 13.54], [-3.75, 5.06, 13.54], [-3.75, 5.06, 16.77], [-5.0, 5.78, 16.77], [-4.99, 5.79, 20.12], [-3.74, 5.07, 20.13], [-3.74, 5.07, 23.29], [-5.0, 5.79, 23.34], [-6.24, -5.06, 6.85], [-7.49, 2.89, 6.84], [-7.52, 2.88, 10.17], [-6.27, -5.07, 10.17], [-6.26, -5.06, 13.54], [-7.51, 2.89, 13.54], [-7.51, 2.89, 16.77], [-6.26, -5.06, 16.77], [-6.24, -5.04, 20.12], [-7.49, 2.9, 20.12], [-7.5, 2.9, 23.32], [-6.25, -5.05, 23.34], [-1.23, 3.61, 6.85], [-6.24, -3.61, 6.84], [-6.27, -3.62, 10.17], [-1.26, 3.6, 10.17], [-1.25, 3.61, 13.54], [-6.26, -3.61, 13.54], [-6.26, -3.61, 16.77], [-1.25, 3.61, 16.77], [-1.24, 3.62, 20.12], [-6.24, -3.6, 20.13], [-6.24, -3.59, 23.31], [-1.24, 3.62, 23.38], [-2.49, 5.78, 6.85], [-7.49, -1.44, 6.84], [-7.52, -1.45, 10.17], [-2.51, 5.77, 10.17], [-2.5, 5.78, 13.54], [-7.51, -1.44, 13.54], [-7.51, -1.44, 16.77], [-2.5, 5.78, 16.77], [-2.49, 5.79, 20.11], [-7.5, -1.43, 20.13], [-7.5, -1.43, 23.33], [-2.49, 5.79, 23.22], [-1.23, -0.72, 6.85], [-2.49, 7.22, 6.84], [-2.51, 7.21, 10.17], [-1.26, -0.73, 10.17], [-1.25, -0.72, 13.54], [-2.5, 7.22, 13.54], [-2.5, 7.22, 16.77], [-1.25, -0.72, 16.77], [-1.24, -0.71, 20.11], [-2.49, 7.24, 20.12], [-2.5, 7.23, 23.19], [-1.24, -0.71, 23.22], [-2.48, 7.25, 37.96], [-6.65, 2.91, 36.7], [-0.81, 1.47, 36.46], [-2.48, 7.25, 34.87], [-6.64, 2.92, 33.63], [-0.81, 1.47, 32.67], [-2.48, 7.25, 31.61], [-6.64, 2.92, 30.49], [-0.8, 1.46, 29.29], [-2.48, 7.24, 28.26], [-6.77, 2.87, 27.34], [-0.97, 1.61, 26.04], [-3.73, 2.19, 37.96], [-1.64, 4.36, 36.7], [-4.56, 5.08, 36.46], [-3.73, 2.2, 34.87], [-1.64, 4.36, 33.63], [-4.56, 5.08, 32.67], [-3.73, 2.19, 31.61], [-1.65, 4.34, 30.49], [-4.56, 5.1, 29.29], [-3.73, 2.18, 28.24], [-1.62, 4.47, 27.34], [-4.6, 4.89, 26.04], [-4.98, -2.86, 37.96], [-2.89, -0.7, 36.7], [-5.81, 0.03, 36.46], [-4.98, -2.86, 34.87], [-2.89, -0.7, 33.63], [-5.81, 0.02, 32.67], [-4.98, -2.87, 31.61], [-2.91, -0.69, 30.49], [-5.83, 0.02, 29.29], [-4.98, -2.87, 28.21], [-2.81, -0.78, 27.34], [-5.63, 0.08, 26.04]], "relaxed_positions_A": [[-4.99, -2.89, 6.85], [-3.74, -3.61, 6.84], [-3.76, -3.62, 10.17], [-5.01, -2.9, 10.17], [-5.0, -2.89, 13.54], [-3.75, -3.61, 13.54], [-3.75, -3.61, 16.77], [-5.0, -2.89, 16.77], [-4.99, -2.89, 20.03], [-3.74, -3.61, 20.04], [-3.76, -3.6, 23.26], [-5.0, -2.88, 23.21], [-6.24, -0.72, 6.85], [-4.99, -1.44, 6.84], [-5.01, -1.45, 10.17], [-6.27, -0.73, 10.17], [-6.26, -0.72, 13.54], [-5.0, -1.44, 13.54], [-5.0, -1.44, 16.77], [-6.26, -0.72, 16.77], [-6.24, -0.72, 20.04], [-4.99, -1.45, 20.04], [-5.0, -1.44, 23.27], [-6.25, -0.71, 23.32], [-7.49, 1.44, 6.85], [-6.24, 0.72, 6.84], [-6.27, 0.71, 10.17], [-7.52, 1.44, 10.17], [-7.51, 1.44, 13.54], [-6.26, 0.72, 13.54], [-6.26, 0.72, 16.77], [-7.51, 1.44, 16.77], [-7.49, 1.44, 20.03], [-6.24, 0.72, 20.04], [-6.26, 0.74, 23.26], [-7.5, 1.46, 23.25], [-3.74, -0.72, 6.85], [-2.49, -1.44, 6.84], [-2.51, -1.45, 10.17], [-3.76, -0.73, 10.17], [-3.75, -0.72, 13.54], [-2.5, -1.44, 13.54], [-2.5, -1.44, 16.77], [-3.75, -0.72, 16.77], [-3.74, -0.72, 20.04], [-2.49, -1.45, 20.04], [-2.5, -1.43, 23.32], [-3.76, -0.71, 23.31], [-4.99, 1.44, 6.85], [-3.74, 0.72, 6.84], [-3.76, 0.71, 10.17], [-5.01, 1.44, 10.17], [-5.0, 1.44, 13.54], [-3.75, 0.72, 13.54], [-3.75, 0.72, 16.77], [-5.0, 1.44, 16.77], [-4.99, 1.44, 20.04], [-3.74, 0.72, 20.05], [-3.74, 0.73, 23.4], [-5.01, 1.45, 23.38], [-6.24, 3.61, 6.85], [-4.99, 2.89, 6.84], [-5.01, 2.88, 10.17], [-6.27, 3.6, 10.17], [-6.26, 3.61, 13.54], [-5.0, 2.89, 13.54], [-5.0, 2.89, 16.77], [-6.26, 3.61, 16.77], [-6.24, 3.61, 20.04], [-4.99, 2.89, 20.05], [-5.01, 2.9, 23.39], [-6.25, 3.63, 23.29], [-2.49, 1.44, 6.85], [-1.23, 0.72, 6.84], [-1.26, 0.71, 10.17], [-2.51, 1.44, 10.17], [-2.5, 1.44, 13.54], [-1.25, 0.72, 13.54], [-1.25, 0.72, 16.77], [-2.5, 1.44, 16.77], [-2.48, 1.44, 20.04], [-1.23, 0.72, 20.04], [-1.25, 0.73, 23.26], [-2.49, 1.46, 23.39], [-3.74, 3.61, 6.85], [-2.49, 2.89, 6.84], [-2.51, 2.88, 10.17], [-3.76, 3.6, 10.17], [-3.75, 3.61, 13.54], [-2.5, 2.89, 13.54], [-2.5, 2.89, 16.77], [-3.75, 3.61, 16.77], [-3.74, 3.61, 20.04], [-2.49, 2.89, 20.05], [-2.5, 2.91, 23.4], [-3.75, 3.63, 23.38], [-4.99, 5.78, 6.85], [-3.74, 5.06, 6.84], [-3.76, 5.05, 10.17], [-5.01, 5.77, 10.17], [-5.0, 5.78, 13.54], [-3.75, 5.06, 13.54], [-3.75, 5.06, 16.77], [-5.0, 5.78, 16.77], [-4.99, 5.78, 20.04], [-3.74, 5.06, 20.04], [-3.75, 5.07, 23.25], [-5.0, 5.79, 23.31], [-6.24, -5.06, 6.85], [-7.49, 2.89, 6.84], [-7.52, 2.88, 10.17], [-6.27, -5.07, 10.17], [-6.26, -5.06, 13.54], [-7.51, 2.89, 13.54], [-7.51, 2.89, 16.77], [-6.26, -5.06, 16.77], [-6.24, -5.06, 20.03], [-7.49, 2.89, 20.04], [-7.5, 2.9, 23.32], [-6.25, -5.04, 23.31], [-1.23, 3.61, 6.85], [-6.24, -3.61, 6.84], [-6.27, -3.62, 10.17], [-1.26, 3.6, 10.17], [-1.25, 3.61, 13.54], [-6.26, -3.61, 13.54], [-6.26, -3.61, 16.77], [-1.25, 3.61, 16.77], [-1.23, 3.61, 20.04], [-6.24, -3.61, 20.04], [-6.25, -3.59, 23.26], [-1.24, 3.62, 23.31], [-2.49, 5.78, 6.85], [-7.49, -1.44, 6.84], [-7.52, -1.45, 10.17], [-2.51, 5.77, 10.17], [-2.5, 5.78, 13.54], [-7.51, -1.44, 13.54], [-7.51, -1.44, 16.77], [-2.5, 5.78, 16.77], [-2.48, 5.78, 20.04], [-7.49, -1.45, 20.04], [-7.51, -1.44, 23.33], [-2.5, 5.79, 23.25], [-1.23, -0.72, 6.85], [-2.49, 7.22, 6.84], [-2.51, 7.21, 10.17], [-1.26, -0.73, 10.17], [-1.25, -0.72, 13.54], [-2.5, 7.22, 13.54], [-2.5, 7.22, 16.77], [-1.25, -0.72, 16.77], [-1.23, -0.72, 20.03], [-2.48, 7.22, 20.03], [-2.5, 7.24, 23.25], [-1.25, -0.71, 23.24], [-2.51, 7.26, 38.02], [-6.68, 2.92, 36.76], [-0.84, 1.47, 36.52], [-2.51, 7.26, 34.93], [-6.68, 2.92, 33.69], [-0.84, 1.47, 32.73], [-2.51, 7.25, 31.67], [-6.67, 2.93, 30.5], [-0.84, 1.46, 29.34], [-2.51, 7.24, 28.38], [-6.89, 2.89, 27.31], [-1.19, 1.66, 26.06], [-3.76, 2.2, 38.02], [-1.67, 4.36, 36.76], [-4.59, 5.09, 36.52], [-3.76, 2.2, 34.93], [-1.67, 4.37, 33.69], [-4.59, 5.08, 32.73], [-3.76, 2.19, 31.67], [-1.69, 4.33, 30.51], [-4.59, 5.11, 29.33], [-3.76, 2.19, 28.41], [-1.56, 4.57, 27.32], [-4.56, 4.69, 26.06], [-5.01, -2.86, 38.02], [-2.93, -0.69, 36.76], [-5.84, 0.03, 36.52], [-5.01, -2.85, 34.93], [-2.92, -0.69, 33.69], [-5.84, 0.03, 32.73], [-5.01, -2.86, 31.67], [-2.97, -0.67, 30.51], [-5.88, 0.03, 29.33], [-5.0, -2.87, 28.31], [-2.77, -0.89, 27.32], [-5.48, 0.23, 26.05]], "largest_force_eV_per_A": 0.062}, "run_times": ["structure search with the learned potential PET-MAD and D3 (192 atoms): 679 s on 16 vCPUs (AMD EPYC).", "r²SCAN+rVV10 potentials and edges of a bulk crystal in our DFT code (4 atoms): 3 s on 16 vCPUs (AMD EPYC).", "HSE06 band edges of a bulk crystal in our DFT code (4 atoms): 4 s on 16 vCPUs (AMD EPYC).", "r²SCAN+rVV10 relaxation of a slab in our DFT code, 7 runs (36 to 192 atoms): 35 to 1,620 s each on 16 vCPUs (AMD EPYC, Intel Xeon).", "r²SCAN+rVV10 single point of a slab in our DFT code, 6 runs (36 to 192 atoms): 33 to 541 s each on 16 vCPUs (AMD EPYC, Intel Xeon).", "r²SCAN+rVV10 single point of a slab in our DFT code (192 atoms): 704 s on 16 vCPUs (AMD EPYC)."]}